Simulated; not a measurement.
{"reaction": "Ga(CH3)3 + Cl → Ga(CH2)(CH3)2 + HCl", "what": "Abstraction in the gas: Cl takes H from C.", "about": "One reaction of two uncharged molecules in the gas. The first is a precursor for atomic layer or chemical vapour deposition, a fragment of one or the product of its earlier exchanges, and the other a co-reactant, etchant, by-product or radical that it may meet. Such reactions run where doses overlap, and are only analogues of those on a surface. The reaction was listed by rule, so the same pair may react faster in another way, and its molecules may never have been made. Each is taken as a monomer, though some, such as BH3 and many of Al's, dimerise. Formulas show which atoms are joined, and no multiple bonds.", "method": {"program": "PySCF 2.15.1, in Gaussian basis sets with density fitting. Elements beyond Kr have scalar-relativistic core potentials, and lighter ones no relativity.", "search": "The learned potential OrbMol-v2 searched each molecule's shapes, conformers and spins. It sought the path from random guesses with the bonds half made, and by drawing the free molecules together, and followed each saddle down on both sides. Isomers of one complex are taken to interconvert freely.", "structures": "The lowest few forms of each molecule and the lowest path's saddles were relaxed in ωB97X-D3(BJ), in def2-TZVP with def2-SVP on C and H. So were that path's intermediates, and the reactants' complex and the deepest one where the potential binds them by over 34 kJ/mol, in one whole spin. That functional also gave the harmonic vibrations (by finite differences), the dipoles, the Mayer bond orders and the Hirshfeld charges, whose free atoms are spherical, spin-restricted Hartree–Fock ones.", "energies": "Single points on those structures in def2-TZVPD, with no counterpoise correction. ωB97M-V is the main method, and each molecule has the spin that is lowest in it. Open shells are unrestricted, and so is a singlet saddle, pair's complex or molecule with a partly filled d shell, where ωB97X-D3(BJ) finds that lower. Those states were tested for stability only in that functional, from which the others start. The d⁰ molecules of Cr, Ru and Os were tested too, unless a doubt says otherwise, but are taken as open shells only where all four functionals prefer that by 8 kJ/mol or more, since exact exchange favours it. Other singlet molecules are restricted and untested. r²SCAN has no exact exchange, and usually puts barriers too low. Spin–orbit coupling is left out, but for the levels of free O, OH and halogen atoms, which are from separate first-order PBE0 runs in our DFT code.", "CCSD(T)": "On restricted Hartree–Fock orbitals with a frozen core, in def2-TZVPP, plus MP2's change on going to def2-QZVPP. It isn't extrapolated to a complete basis. Transition metals' outer s and p shells, and the d shells of Ga to Br and In to I, are correlated in these valence bases with no counterpoise correction, which overbinds their saddles and complexes (by up to 26 kJ/mol, or 39%, in a few tests in MP2).", "thermal_terms": "Ideal gases at 1 bar, of rigid rotors with unscaled harmonic vibrations, each in one conformer. The entropy of modes under about 100 cm⁻¹ is damped by Grimme's formula. All the methods share these terms.", "rates": "Transition-state theory from the free reactants over each saddle, with Eckart's tunnelling. That is in series with their meeting, as hard spheres 5 Å across, and with the products' parting, by detailed balance with such a meeting (or for a single product, with its falling apart at kT/h). They're forward rates, in the limit of high pressure, with any complex in a steady state. An error of 10 kJ/mol changes one eightfold at 300 °C. The shared entropies' error can be tenfold too, and isn't in the spread."}, "known_errors": ["Against measurements on small molecules, ωB97M-V missed three of our five marks. Its reaction enthalpies are off by 7 kJ/mol on average (8%) in 27 cases with no transition metal, which passed, and by 20 (24%) in 14 with one, which missed. Its 16 rates of abstraction are off threefold on average, which passed. Its 12 other rates are off twentyfold, and their changes between like cases by 106%, which missed. The worst are its only two of transition metals: Ti(NMe2)4 with NH3 is ten million times too slow, for no known reason, and Fe(CO)4 with H2, which changes spin, 20,000 times too fast. Its 20 activation energies are off by 7 kJ/mol (42%), which missed. In that order CCSD(T), which lacks that Ti case, is off by 6%, 16%, elevenfold, eightfold and 21%. Four more cases have no calculated rate. Nearly all the rates are of silanes and germanes, and none is of Mo, W, Ru, Rh or Ir, nor of an exchange between centres, a silylation, an addition to an oxo or a transfer of O.", "In 47 random cases with a rate, most of them small, a separate search from other random starts gave one over ten times higher in 1 (2%), by 300,000 times, and over ten times lower in 2.", "DFT refines only the potential's lowest saddle for a stage, unless that fails. "], "molecules": {"Ga(CH3)3": {"spin": "singlet", "reacting_bonds": ["C–H 1.10 Å, order 0.95"], "charges_e": ["Ga +0.52", "C -0.29"], "dipole_D": 0.0, "symmetry_number": 6}, "Cl": {"spin": "doublet", "dipole_D": 0.0, "symmetry_number": 1}, "Ga(CH2)(CH3)2": {"spin": "doublet", "charges_e": ["Ga +0.49"], "dipole_D": 0.1, "symmetry_number": 2}, "HCl": {"spin": "singlet", "reacting_bonds": ["Cl–H 1.28 Å, order 0.99"], "charges_e": ["Cl -0.13"], "dipole_D": 1.26, "symmetry_number": 1}}, "reaction_enthalpy_at_298_K_kJ_mol": {"ωB97M-V": -16.1, "PW6B95-D3(BJ)": -15.1, "PBE0-D3(BJ)": -19.5, "r²SCAN-D4": -30.4, "CCSD(T)": -14.0, "range": "16.4 kJ/mol, 86% of their mean size", "signs": "agree"}, "of_which_zero_point_kJ_mol": -15.2, "reaction_entropy_at_298_K_J_mol_K": 28.8, "ωB97M-V_reaction_free_energy_at_1_bar_kJ_mol": {"100 °C": -27.2, "200 °C": -30.8, "300 °C": -34.4, "400 °C": -38.1}, "paths": [{"whole_spin": "doublet", "tries": 312, "path": "The lowest found. A lower one may exist.", "stages": [{"saddle_between": "the reactants' complex and the products' complex, by descents in DFT", "imaginary_mode_cm-1": "134i", "enthalpy_over_the_free_reactants_at_298_K_kJ_mol": {"ωB97M-V": -27.0, "PW6B95-D3(BJ)": -34.0, "PBE0-D3(BJ)": -46.1, "r²SCAN-D4": -63.8, "CCSD(T)": -22.9, "range": "40.9 kJ/mol, 106% of their mean size", "signs": "agree"}, "of_which_zero_point_kJ_mol": -13.9, "entropy_at_298_K_J_mol_K": -122.5, "parting": ["C–H 1.50 Å, order 0.34"], "forming": ["Cl–H 1.46 Å, order 0.62"], "other_bonds_between_the_two": ["Ga–Cl 2.76 Å, order 0.27"], "charge_on_the_first_reactants_atoms_e": 0.14, "spin_on_them": 0.79, "structure_Å": "Ga 0.00 0.00 0.00; C 0.73 -1.56 -0.93; H 1.82 -1.46 -1.07; H 0.27 -1.68 -1.93; H 0.54 -2.48 -0.36; C -1.84 0.67 0.03; H -2.45 0.10 0.75; H -1.87 1.73 0.33; H -2.31 0.57 -0.96; C 1.24 0.85 1.35; H 2.23 0.43 1.60; H 1.43 1.61 0.08; H 0.91 1.58 2.10; Cl 1.29 2.06 -1.30"}], "lowest_complexes_found": [{"what": "the reactants' complex", "enthalpy_over_the_free_reactants_at_298_K_kJ_mol": {"ωB97M-V": -165.8, "PW6B95-D3(BJ)": -170.2, "PBE0-D3(BJ)": -173.7, "r²SCAN-D4": -192.7, "range": "26.9 kJ/mol, 15% of their mean size", "signs": "agree"}, "entropy_at_298_K_J_mol_K": -97.3, "parting": ["C–H 1.09 Å, order 0.96"], "forming": ["Cl–H 3.34 Å, order 0.00"], "other_bonds_between_the_two": ["Ga–Cl 2.19 Å, order 1.00"], "charge_on_the_first_reactants_atoms_e": 0.3, "spin_on_them": 0.97}]}], "rates": {"°C": [100, 200, 300, 400], "log10_rate_constant_cm3_per_molecule_and_s": {"ωB97M-V": [-9.5, -9.8, -10.0, -10.2], "PW6B95-D3(BJ)": [-9.4, -9.4, -9.6, -9.7], "PBE0-D3(BJ)": [-9.4, -9.3, -9.3, -9.3], "r²SCAN-D4": [-9.4, -9.3, -9.3, -9.2], "CCSD(T)": [-9.8, -10.1, -10.3, -10.5], "range": [0.4, 0.8, 1.0, 1.3]}, "ωB97M-V_log10_chance_per_collision": [-0.2, -0.4, -0.7, -0.9], "ωB97M-V_limited_at_300_°C_by": "a saddle", "ωB97M-V_tunnelling_factor_at_the_highest_saddle": [1.0, 1.0, 1.0, 1.0]}, "doubts": ["Some of these results are doubtful; see the notes after them."], "notes_on_the_results": {"doubts": ["Its highest saddle lies below the free reactants in electronic energy, where transition-state theory overstates the rate. No barrier was sought on the way into the complex before it.", "At 100 °C and 1 bar a complex's free energy in ωB97M-V is 102 kJ/mol under both the free reactants' and the products'. So once collisions have cooled it the pair can be held there, and the products may come far more slowly than this rate, which counts only free reactants."]}, "run_times": ["search over shapes, conformers and spins, with the learned potential OrbMol-v2, 3 runs (2 to 13 atoms): 10 to 23 s each on 4 vCPUs (AMD EPYC, Intel Xeon).", "ωB97X-D3(BJ) relaxations and vibrations, and single points in four functionals, in PySCF, 4 runs (1 to 13 atoms): 4 to 506 s each on 4 vCPUs (AMD EPYC, Intel Xeon).", "search for a reaction's path, with the learned potential OrbMol-v2, 2 runs (14 atoms): 311 to 317 s each on 16 vCPUs (AMD EPYC, Intel Xeon).", "ωB97X-D3(BJ) saddle search and vibrations, and single points in four functionals, in PySCF (14 atoms): 1,064 s on 8 vCPUs (AMD EPYC).", "ωB97X-D3(BJ) relaxation of a complex, its vibrations, and single points in four functionals, in PySCF (14 atoms): 612 s on 8 vCPUs (AMD EPYC).", "CCSD(T) in a triple-zeta basis, and MP2 in that and a quadruple-zeta one, in PySCF, 2 runs (12 to 14 atoms): 1,680 to 3,688 s each on 16 vCPUs (AMD EPYC).", "CCSD(T) in a triple-zeta basis, and MP2 in that and a quadruple-zeta one, in PySCF (13 atoms): 567 s on 8 vCPUs (Intel Xeon).", "CCSD(T) in a triple-zeta basis, and MP2 in that and a quadruple-zeta one, in PySCF, 2 runs (1 to 2 atoms): 4 s each on 4 vCPUs (AMD EPYC)."]}